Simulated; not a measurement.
{"series": "On CdF₂(111), one Cd atom takes one CO after another", "what_changes": "their number", "about": "These values are gathered from the members' own records, and the series may have further members that aren't given here. A pair of members is compared in the methods that have both. The methods disagree on it if two put it in opposite orders, each by more than any stated margin, and it's otherwise too close to tell if one is within that margin. Signs are counted likewise. A percentage is null where the mean size is within the margin. Agreement between methods doesn't show that they're right.", "quantities": [{"quantity": "the energy to take up the last ligand, in eV", "methods_and_checks": ["A model of a step in thermal atomic layer etching. Materials and reagents are varied systematically, so this pair needn't be a known or workable etch. Each value is the energy of its equation's right side less the left, so a large positive one is a very unfavourable step. What isn't in square brackets is a gas. Each gas is the one written molecule, though some would condense or form dimers, as those of Al and Ga do strongly. Plane-wave PAW DFT, with no zero-point terms. Learned potentials proposed the structures, r²SCAN+rVV10 converged them, and any other method is a single point on those. RPBE has no dispersion term, so can put a state that dispersion binds, as it does a large adsorbed molecule, far too high. This sort of step hasn't been checked against measurements on surfaces. With two or more ligands on the atom, one search alone can miss a far lower form. "], "members": [{"member": "1", "note": "[surface] + CO → [Cd with 1 CO].", "r²SCAN+rVV10": -0.4, "HSE06-D3(BJ)": -0.36, "rev-vdW-DF2": -0.32, "RPBE": 0.0, "ωB97M-V": -0.32}, {"member": "2", "note": "[Cd with 1 CO] + CO → [Cd with 2 CO]. In r²SCAN+rVV10 the last CO's uptake costs energy. Only forms that hold it on this Cd atom were counted, so that state may be a forced one, whose energy includes the cost of opening the site, or a lower form was missed. The bonds that tie the atom to the surface fall from 7 to 4. By a learned potential, the surface with 2 CO on its Cd atom is metastable by about 3.0 eV.", "r²SCAN+rVV10": 1.86, "HSE06-D3(BJ)": 1.85, "rev-vdW-DF2": 1.71, "RPBE": 2.0, "ωB97M-V": 2.04}], "agreement": {"margin": 0.03, "all methods but RPBE": {"on_each_member's_sign": {"agree": 2, "disagree": 0}, "on_each_pair's_order": {"agree": 1, "disagree": 0}}, "all methods": {"on_each_member's_sign": {"agree": 1, "disagree": 0, "too_close_to_tell": 1}, "on_each_pair's_order": {"agree": 1, "disagree": 0}}, "HSE06-D3(BJ) against r²SCAN+rVV10": {"on_each_member's_sign": {"agree": 2, "disagree": 0}, "on_each_pair's_order": {"agree": 1, "disagree": 0}, "mean_difference": 0.015, "mean_absolute_difference_as_percent_of_the_mean_size": 2.2, "mean_absolute_difference_in_changes_between_members_as_percent_of_their_mean_size": 2.2}, "rev-vdW-DF2 against r²SCAN+rVV10": {"on_each_member's_sign": {"agree": 2, "disagree": 0}, "on_each_pair's_order": {"agree": 1, "disagree": 0}, "mean_difference": -0.035, "mean_absolute_difference_as_percent_of_the_mean_size": 10.2, "mean_absolute_difference_in_changes_between_members_as_percent_of_their_mean_size": 10.2}, "ωB97M-V against r²SCAN+rVV10": {"on_each_member's_sign": {"agree": 2, "disagree": 0}, "on_each_pair's_order": {"agree": 1, "disagree": 0}, "mean_difference": 0.13, "mean_absolute_difference_as_percent_of_the_mean_size": 11.5, "mean_absolute_difference_in_changes_between_members_as_percent_of_their_mean_size": 4.4}, "RPBE against r²SCAN+rVV10": {"on_each_member's_sign": {"agree": 1, "disagree": 0, "too_close_to_tell": 1}, "on_each_pair's_order": {"agree": 1, "disagree": 0}, "mean_difference": 0.27, "mean_absolute_difference_as_percent_of_the_mean_size": 23.9, "mean_absolute_difference_in_changes_between_members_as_percent_of_their_mean_size": 11.5}}}, {"quantity": "the energy for the atom to leave with its ligands, in eV", "methods_and_checks": ["A model of a step in thermal atomic layer etching. Materials and reagents are varied systematically, so this pair needn't be a known or workable etch. Each value is the energy of its equation's right side less the left, so a large positive one is a very unfavourable step. What isn't in square brackets is a gas. Each gas is the one written molecule, though some would condense or form dimers, as those of Al and Ga do strongly. Plane-wave PAW DFT, with no zero-point terms. Learned potentials proposed the structures, r²SCAN+rVV10 converged them, and any other method is a single point on those. RPBE has no dispersion term, so can put a state that dispersion binds, as it does a large adsorbed molecule, far too high. This sort of step hasn't been checked against measurements on surfaces. With two or more ligands on the atom, one search alone can miss a far lower form. "], "members": [{"member": "1", "note": "[Cd with 1 CO] → [vacancy] + CdF₂(CO).", "r²SCAN+rVV10": 4.94, "HSE06-D3(BJ)": 4.37, "rev-vdW-DF2": 3.94, "RPBE": 2.34, "ωB97M-V": 4.84}, {"member": "2", "note": "[Cd with 2 CO] → [vacancy] + CdF₂(CO)₂. In r²SCAN+rVV10 the last CO's uptake costs energy. Only forms that hold it on this Cd atom were counted, so that state may be a forced one, whose energy includes the cost of opening the site, or a lower form was missed. The bonds that tie the atom to the surface fall from 7 to 4. By a learned potential, the surface with 2 CO on its Cd atom is metastable by about 3.0 eV.", "r²SCAN+rVV10": 2.81, "HSE06-D3(BJ)": 2.32, "rev-vdW-DF2": 2.04, "RPBE": 0.3, "ωB97M-V": 2.62}], "agreement": {"margin": 0.03, "all methods but RPBE": {"on_each_member's_sign": {"agree": 2, "disagree": 0}, "on_each_pair's_order": {"agree": 1, "disagree": 0}}, "all methods": {"on_each_member's_sign": {"agree": 2, "disagree": 0}, "on_each_pair's_order": {"agree": 1, "disagree": 0}}, "HSE06-D3(BJ) against r²SCAN+rVV10": {"on_each_member's_sign": {"agree": 2, "disagree": 0}, "on_each_pair's_order": {"agree": 1, "disagree": 0}, "mean_difference": -0.53, "mean_absolute_difference_as_percent_of_the_mean_size": 13.7, "mean_absolute_difference_in_changes_between_members_as_percent_of_their_mean_size": 3.8}, "rev-vdW-DF2 against r²SCAN+rVV10": {"on_each_member's_sign": {"agree": 2, "disagree": 0}, "on_each_pair's_order": {"agree": 1, "disagree": 0}, "mean_difference": -0.885, "mean_absolute_difference_as_percent_of_the_mean_size": 22.8, "mean_absolute_difference_in_changes_between_members_as_percent_of_their_mean_size": 10.8}, "ωB97M-V against r²SCAN+rVV10": {"on_each_member's_sign": {"agree": 2, "disagree": 0}, "on_each_pair's_order": {"agree": 1, "disagree": 0}, "mean_difference": -0.145, "mean_absolute_difference_as_percent_of_the_mean_size": 3.7, "mean_absolute_difference_in_changes_between_members_as_percent_of_their_mean_size": 4.2}, "RPBE against r²SCAN+rVV10": {"on_each_member's_sign": {"agree": 2, "disagree": 0}, "on_each_pair's_order": {"agree": 1, "disagree": 0}, "mean_difference": -2.56, "mean_absolute_difference_as_percent_of_the_mean_size": 65.9, "mean_absolute_difference_in_changes_between_members_as_percent_of_their_mean_size": 4.2}}}, {"quantity": "the energy of the whole removal from this site, in eV", "methods_and_checks": ["A model of a step in thermal atomic layer etching. Materials and reagents are varied systematically, so this pair needn't be a known or workable etch. Each value is the energy of its equation's right side less the left, so a large positive one is a very unfavourable step. What isn't in square brackets is a gas. Each gas is the one written molecule, though some would condense or form dimers, as those of Al and Ga do strongly. Plane-wave PAW DFT, with no zero-point terms. Learned potentials proposed the structures, r²SCAN+rVV10 converged them, and any other method is a single point on those. RPBE has no dispersion term, so can put a state that dispersion binds, as it does a large adsorbed molecule, far too high. This sort of step hasn't been checked against measurements on surfaces. With two or more ligands on the atom, one search alone can miss a far lower form. "], "members": [{"member": "1", "note": "[surface] + CO → [vacancy] + CdF₂(CO).", "r²SCAN+rVV10": 4.54, "HSE06-D3(BJ)": 4.01, "rev-vdW-DF2": 3.61, "RPBE": 2.34, "ωB97M-V": 4.52}, {"member": "2", "note": "[surface] + 2 CO → [vacancy] + CdF₂(CO)₂.", "r²SCAN+rVV10": 4.27, "HSE06-D3(BJ)": 3.82, "rev-vdW-DF2": 3.43, "RPBE": 2.3, "ωB97M-V": 4.34}], "agreement": {"margin": 0.03, "all methods but RPBE": {"on_each_member's_sign": {"agree": 2, "disagree": 0}, "on_each_pair's_order": {"agree": 1, "disagree": 0}}, "all methods": {"on_each_member's_sign": {"agree": 2, "disagree": 0}, "on_each_pair's_order": {"agree": 1, "disagree": 0}}, "HSE06-D3(BJ) against r²SCAN+rVV10": {"on_each_member's_sign": {"agree": 2, "disagree": 0}, "on_each_pair's_order": {"agree": 1, "disagree": 0}, "mean_difference": -0.49, "mean_absolute_difference_as_percent_of_the_mean_size": 11.1, "mean_absolute_difference_in_changes_between_members_as_percent_of_their_mean_size": 29.6}, "rev-vdW-DF2 against r²SCAN+rVV10": {"on_each_member's_sign": {"agree": 2, "disagree": 0}, "on_each_pair's_order": {"agree": 1, "disagree": 0}, "mean_difference": -0.885, "mean_absolute_difference_as_percent_of_the_mean_size": 20.1, "mean_absolute_difference_in_changes_between_members_as_percent_of_their_mean_size": 33.3}, "ωB97M-V against r²SCAN+rVV10": {"on_each_member's_sign": {"agree": 2, "disagree": 0}, "on_each_pair's_order": {"agree": 1, "disagree": 0}, "mean_difference": 0.025, "mean_absolute_difference_as_percent_of_the_mean_size": 1.0, "mean_absolute_difference_in_changes_between_members_as_percent_of_their_mean_size": 33.3}, "RPBE against r²SCAN+rVV10": {"on_each_member's_sign": {"agree": 2, "disagree": 0}, "on_each_pair's_order": {"agree": 1, "disagree": 0}, "mean_difference": -2.08, "mean_absolute_difference_as_percent_of_the_mean_size": 47.3, "mean_absolute_difference_in_changes_between_members_as_percent_of_their_mean_size": 85.2}}}, {"quantity": "the energy of the whole removal from the bulk crystal, in eV", "methods_and_checks": ["A model of a step in thermal atomic layer etching. Materials and reagents are varied systematically, so this pair needn't be a known or workable etch. Each value is the energy of its equation's right side less the left, so a large positive one is a very unfavourable step. What isn't in square brackets is a gas. Each gas is the one written molecule, though some would condense or form dimers, as those of Al and Ga do strongly. Plane-wave PAW DFT, with no zero-point terms. Learned potentials proposed the structures, r²SCAN+rVV10 converged them, and any other method is a single point on those. RPBE has no dispersion term, so can put a state that dispersion binds, as it does a large adsorbed molecule, far too high. This sort of step hasn't been checked against measurements on surfaces. With two or more ligands on the atom, one search alone can miss a far lower form. "], "members": [{"member": "1", "note": "[Cd's share of the crystal] + CO → CdF₂(CO).", "r²SCAN+rVV10": 3.07, "HSE06-D3(BJ)": 2.74, "rev-vdW-DF2": 2.36, "RPBE": 1.43, "ωB97M-V": 3.0}, {"member": "2", "note": "[Cd's share of the crystal] + 2 CO → CdF₂(CO)₂.", "r²SCAN+rVV10": 2.79, "HSE06-D3(BJ)": 2.55, "rev-vdW-DF2": 2.18, "RPBE": 1.39, "ωB97M-V": 2.82}], "agreement": {"margin": 0.03, "all methods but RPBE": {"on_each_member's_sign": {"agree": 2, "disagree": 0}, "on_each_pair's_order": {"agree": 1, "disagree": 0}}, "all methods": {"on_each_member's_sign": {"agree": 2, "disagree": 0}, "on_each_pair's_order": {"agree": 1, "disagree": 0}}, "HSE06-D3(BJ) against r²SCAN+rVV10": {"on_each_member's_sign": {"agree": 2, "disagree": 0}, "on_each_pair's_order": {"agree": 1, "disagree": 0}, "mean_difference": -0.285, "mean_absolute_difference_as_percent_of_the_mean_size": 9.7, "mean_absolute_difference_in_changes_between_members_as_percent_of_their_mean_size": 32.1}, "rev-vdW-DF2 against r²SCAN+rVV10": {"on_each_member's_sign": {"agree": 2, "disagree": 0}, "on_each_pair's_order": {"agree": 1, "disagree": 0}, "mean_difference": -0.66, "mean_absolute_difference_as_percent_of_the_mean_size": 22.5, "mean_absolute_difference_in_changes_between_members_as_percent_of_their_mean_size": 35.7}, "ωB97M-V against r²SCAN+rVV10": {"on_each_member's_sign": {"agree": 2, "disagree": 0}, "on_each_pair's_order": {"agree": 1, "disagree": 0}, "mean_difference": -0.02, "mean_absolute_difference_as_percent_of_the_mean_size": 1.7, "mean_absolute_difference_in_changes_between_members_as_percent_of_their_mean_size": 35.7}, "RPBE against r²SCAN+rVV10": {"on_each_member's_sign": {"agree": 2, "disagree": 0}, "on_each_pair's_order": {"agree": 1, "disagree": 0}, "mean_difference": -1.52, "mean_absolute_difference_as_percent_of_the_mean_size": 51.9, "mean_absolute_difference_in_changes_between_members_as_percent_of_their_mean_size": 85.7}}}]}